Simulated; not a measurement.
{"material": "P4/nmm SnO(001) on I-42d CuAlSe₂(110)", "family": "junctions of semiconductors and insulators", "design": {"substrate": "CuAlSe2", "film": "SnO", "fit": 1}, "method": "One abrupt interface between two stoichiometric slabs in vacuum, at 0 K, with the film strained to the substrate. Indices are on the axes of each space group's standard setting. Each crystal was relaxed beforehand in r²SCAN+rVV10 in VASP. The learned potential PET-MAD ranked its faces and endings, and with D3 chose the arrangement, and but for magnetic metals and some other magnets set the film's thinning and inner displacements and each slab's far face, which DFT holds as they are. r²SCAN+rVV10 in our DFT code (PAW, 480 eV, dipole correction) relaxed up to 6 Å on each side of the interface, and the same atoms of each slab alone, for up to three pairs of endings. The values are those of the pair with the highest work of separation less the cost of its two cuts, which is the potential's less what the bare slabs gain in DFT. Band edges are those of the unstrained bulk crystals in HSE06, plus any spin–orbit shift from r²SCAN in VASP, lined up by the atoms' potentials in each slab's middle, and followed to the interface along any field there.", "check_against_measurements": {"summary": "The valence offsets were compared with published measurements on 103 pairs, whatever face was measured, and the conduction offsets on 40, many of them derived from measured gaps. They were 0.91 and 0.93 eV off (root mean square). Half of the valence offsets were within 0.38 eV, but 19 missed by over 1 eV, and the worst by 3.9 eV. Sorted afterwards, those with a face that is said to be made neutral by a partly filled plane, or with a warning of a field, did no better than predicting no change, and those with a gap of over 6 eV were about 1.2 eV off. The work and the dipole are unchecked. About a fifth of the library was added after this comparison: most of its magnets, ordered alloys and semimetals, every crystal of over 24 atoms, and those with Pr, Nd or a noble gas.", "properties": {"valence offset": {"bar": "missed, with a mean error in a change of 0.92 eV, against a bar of 0.35 and 1.76 for predicting no change", "least_change_taken_as_resolved": "0.95 eV"}, "conduction offset": {"bar": "missed, with a mean error in a change of 0.70 eV, against a bar of 0.35 and 1.42 for predicting no change", "least_change_taken_as_resolved": "0.95 eV"}}}, "known_limit": "Our DFT code often warns that a k-mesh, which is shifted off Γ, lacks the crystal's symmetry. For 107 bulk crystals with that warning, the HSE06 gaps were within 0.1 eV of VASP's. Its effect on the slabs is untested.", "warnings": ["Nothing tests how far the two crystals would react in time, or whether this interface could be grown. Other faces, endings or oxygen contents can give very different values."], "caution": "Some of these results are doubtful; see the notes after them.", "substrate": {"formula": "CuAlSe2", "space_group": "I-42d", "lattice_lengths_A": [5.575, 5.575, 11.013], "face": "(110)", "cells_in_the_ending": 1, "outer_planes_before_relaxing": "CuAlSe₂, CuAlSe₂ at 2.0 Å", "on_the_relaxed_bare_face": "each element's outermost atom lies at a depth of 0.0 Å for Se, 1.0 Å for Cu and 1.1 Å for Al", "hse06_gap_eV": 2.31, "r2scan_rvv10_gap_without_spin_orbit_coupling_eV": 1.52, "spin_orbit_coupling_included": true, "bare_ionisation_energy_eV": 5.99, "bare_electron_affinity_eV": 3.68}, "film": {"formula": "SnO", "space_group": "P4/nmm", "lattice_lengths_A": [3.797, 3.797, 4.771], "face": "(001)", "cells_in_the_ending": 1, "outer_planes_before_relaxing": "Sn, O₂ at 1.2 Å, Sn at 2.3 Å", "on_the_relaxed_bare_face": "each element's outermost atom lies at a depth of 0.0 Å for Sn and 1.1 Å for O", "note": "The lattice lengths are the unstrained crystal's, and the bare levels the strained film's.", "hse06_gap_eV": 0.24, "r2scan_rvv10_gap_without_spin_orbit_coupling_eV": -0.01, "spin_orbit_coupling_included": true, "bare_ionisation_energy_eV": 4.36, "bare_electron_affinity_eV": 4.12}, "fit": "6 cells of SnO(001) on 2 of CuAlSe₂(110), with [100] along [1-10], in 86.8 Å² and 216 atoms; the film is strained by +3.8% and −3.3% in the plane and +0.6% along its normal", "values": {"valence_offset_eV": 0.63, "conduction_offset_eV": -1.44, "work_of_separation_J_per_m2": 0.43, "shortest_distance_across_A": 2.57, "interface_dipole_eV": -1.0, "alignment": "straddling (type I), with the lower conduction edge in SnO and the higher valence edge in SnO"}, "standard_errors": {}, "definitions": {"valence_offset_eV": "The film's valence edge less the substrate's.", "conduction_offset_eV": "The film's conduction edge less the substrate's.", "work_of_separation_J_per_m2": "The energy to part the interface into two relaxed slabs, with the film still strained.", "shortest_distance_across_A": "The shortest distance between an atom of the substrate and one of the film.", "interface_dipole_eV": "How far joining raises the film's levels against the substrate's, from where a common vacuum level puts them."}, "search": ["the learned potential PET-MAD, with D3's dispersion, relaxed 32 placings, and has a work of separation of 0.43 J/m² for this one", "CuAlSe₂ ends, before relaxing and in one cell of its face, in CuAlSe₂, CuAlSe₂ at 2.0 Å", "SnO ends, before relaxing and in one cell of its face, in Sn, O₂ at 1.2 Å, Sn at 2.3 Å"], "other_endings": [], "bonding": "shortest distance across 2.57 Å (Sn–Cu, the film's atom first); contacts within 1.17 times their covalent radii and 0.7 Å of both atoms' shortest: Sn–Cu 2.3 per nm² at 2.57–2.60 Å, Sn–Al 2.3 per nm² at 2.74–2.83 Å", "structure": {"cell_A": [[4.59, 6.411, 0.0], [-8.954, 6.411, 0.0], [0.0, 0.0, 60.48]], "symbols": "Se Cu Al Se Se Cu Al Se Se Cu Al Se Se Cu Al Se Se Cu Al Se Se Cu Al Se Se Cu Al Se Se Cu Al Se Se Cu Al Se Se Cu Al Se Se Cu Al Se Se Cu Al Se Se Cu Al Se Se Cu Al Se Se Cu Al Se Se Cu Al Se Se Cu Al Se Se Cu Al Se Se Cu Al Se Se Cu Al Se Se Cu Al Se Se Cu Al Se Se Cu Al Se Se Cu Al Se Sn O O Sn Sn O O Sn Sn O O Sn Sn O O Sn Sn O O Sn Sn O O Sn Sn O O Sn Sn O O Sn Sn O O Sn Sn O O Sn Sn O O Sn Sn O O Sn Sn O O Sn Sn O O Sn Sn O O Sn Sn O O Sn Sn O O Sn Sn O O Sn Sn O O Sn Sn O O Sn Sn O O Sn Sn O O Sn Sn O O Sn Sn O O Sn Sn O O Sn Sn O O Sn Sn O O Sn Sn O O Sn Sn O O Sn Sn O O Sn", "substrate_atoms": 96, "positions_from_the_learned_potential_A": [[-5.52, 8.85, 7.13], [-3.67, 9.81, 8.14], [-5.88, 6.84, 8.17], [-1.09, 5.7, 7.52], [2.34, 5.48, 9.46], [-6.41, 9.32, 9.27], [-2.23, 6.4, 9.48], [0.11, 2.39, 9.53], [-1.07, 5.61, 11.46], [-5.56, 6.39, 11.39], [-3.24, 9.63, 11.44], [-5.5, 8.81, 11.47], [0.03, 2.41, 13.41], [-2.18, 6.41, 13.42], [2.3, 3.21, 13.42], [2.32, 5.6, 13.43], [-5.54, 8.81, 15.38], [-3.27, 9.62, 15.39], [-5.57, 6.41, 15.39], [-1.06, 5.62, 15.4], [2.33, 5.62, 17.36], [2.3, 3.21, 17.36], [-2.18, 6.41, 17.36], [0.02, 2.4, 17.37], [-1.07, 5.6, 19.33], [-5.57, 6.41, 19.33], [-3.27, 9.62, 19.33], [-5.54, 8.82, 19.34], [0.03, 2.41, 21.3], [-2.18, 6.41, 21.31], [2.3, 3.21, 21.31], [2.32, 5.6, 21.31], [-5.54, 8.81, 23.27], [-3.27, 9.62, 23.28], [-5.57, 6.41, 23.28], [-1.06, 5.62, 23.29], [2.41, 5.53, 25.16], [-6.55, 9.52, 25.38], [-2.23, 6.45, 25.21], [0.11, 2.35, 25.19], [-0.99, 5.6, 27.03], [-5.53, 6.34, 27.44], [-3.26, 9.6, 27.36], [-5.54, 8.8, 27.45], [-0.18, 2.58, 29.09], [4.27, 6.55, 29.12], [2.01, 3.54, 29.06], [1.99, 5.85, 29.24], [-3.34, 2.43, 7.13], [-1.49, 3.4, 8.14], [0.89, 6.84, 8.17], [-7.86, 5.7, 7.52], [-4.43, 5.48, 9.46], [0.36, 9.32, 9.27], [4.54, 6.4, 9.48], [-2.07, 8.8, 9.53], [-3.26, 12.02, 11.46], [1.21, 6.39, 11.39], [-1.06, 3.22, 11.44], [-3.32, 2.4, 11.47], [-2.15, 8.82, 13.41], [-0.0, 0.0, 13.42], [0.11, 9.62, 13.42], [-4.45, 5.6, 13.43], [1.23, 8.81, 15.38], [-1.09, 3.21, 15.39], [1.2, 6.41, 15.39], [-7.83, 5.62, 15.4], [-4.44, 5.62, 17.36], [-4.48, 3.21, 17.36], [-0.0, 0.0, 17.36], [-2.16, 8.81, 17.37], [-3.25, 12.01, 19.33], [1.2, 6.41, 19.33], [-1.09, 3.21, 19.33], [-3.35, 2.41, 19.34], [-2.15, 8.82, 21.3], [-0.0, 0.0, 21.31], [-4.48, 3.21, 21.31], [-4.45, 5.6, 21.31], [1.23, 8.81, 23.27], [-1.09, 3.21, 23.28], [1.2, 6.41, 23.28], [-7.83, 5.62, 23.29], [-4.51, 5.69, 25.29], [-4.59, 3.29, 25.14], [-8.9, 6.37, 25.3], [-2.24, 8.85, 25.29], [-3.26, 12.02, 27.37], [1.31, 6.38, 27.06], [-1.12, 3.22, 27.03], [1.26, 8.78, 26.97], [-1.96, 8.68, 29.15], [-2.08, 6.25, 29.03], [-4.34, 3.18, 28.95], [-4.31, 5.48, 29.3], [-1.43, 8.28, 53.35], [-2.93, 9.35, 52.13], [-0.29, 9.88, 52.26], [-1.78, 10.95, 51.04], [-1.43, 8.27, 48.42], [-2.93, 9.34, 47.21], [-0.29, 9.87, 47.33], [-1.78, 10.94, 46.12], [-1.43, 8.27, 43.62], [-2.93, 9.34, 42.41], [-0.29, 9.87, 42.53], [-1.78, 10.94, 41.32], [-1.43, 8.27, 38.82], [-2.93, 9.34, 37.61], [-0.29, 9.87, 37.73], [-1.78, 10.94, 36.52], [-1.39, 8.25, 33.77], [-2.96, 9.36, 32.81], [-0.26, 9.86, 32.63], [-1.88, 11.04, 31.62], [1.55, 6.14, 53.35], [0.06, 7.21, 52.13], [2.7, 7.74, 52.26], [1.21, 8.81, 51.04], [1.55, 6.13, 48.42], [0.06, 7.2, 47.21], [2.7, 7.74, 47.33], [1.21, 8.81, 46.12], [1.55, 6.13, 43.62], [0.06, 7.2, 42.41], [2.7, 7.74, 42.53], [1.21, 8.81, 41.32], [1.55, 6.13, 38.82], [0.06, 7.2, 37.61], [2.7, 7.74, 37.73], [1.21, 8.81, 36.52], [1.52, 6.17, 33.7], [0.07, 7.22, 32.4], [2.71, 7.73, 32.56], [1.19, 8.81, 31.44], [-4.42, 10.42, 53.35], [3.04, 5.07, 52.13], [-3.27, 12.02, 52.26], [4.19, 6.68, 51.04], [-4.42, 10.41, 48.42], [3.04, 5.06, 47.21], [-3.27, 12.01, 47.33], [4.19, 6.67, 46.12], [-4.42, 10.41, 43.62], [3.04, 5.06, 42.41], [-3.27, 12.01, 42.53], [4.19, 6.67, 41.32], [-4.42, 10.41, 38.82], [3.04, 5.06, 37.61], [-3.27, 12.01, 37.73], [4.19, 6.67, 36.52], [-4.39, 10.41, 34.09], [3.08, 5.03, 32.68], [-3.32, 12.06, 33.12], [4.35, 6.56, 31.67], [-3.73, 5.08, 53.35], [-5.22, 6.14, 52.13], [-2.58, 6.68, 52.26], [-4.07, 7.75, 51.04], [-3.73, 5.07, 48.42], [-5.22, 6.13, 47.21], [-2.58, 6.67, 47.33], [-4.07, 7.74, 46.12], [-3.73, 5.07, 43.62], [-5.22, 6.13, 42.41], [-2.58, 6.67, 42.53], [-4.07, 7.74, 41.32], [-3.73, 5.07, 38.82], [-5.22, 6.13, 37.61], [-2.58, 6.67, 37.73], [-4.07, 7.74, 36.52], [-3.68, 5.04, 33.75], [-5.26, 6.17, 32.8], [-2.56, 6.65, 32.66], [-4.16, 7.8, 31.65], [-0.74, 2.94, 53.35], [-2.24, 4.01, 52.13], [0.4, 4.54, 52.26], [-1.09, 5.61, 51.04], [-0.74, 2.93, 48.42], [-2.24, 4.0, 47.21], [0.4, 4.53, 47.33], [-1.09, 5.6, 46.12], [-0.74, 2.93, 43.62], [-2.24, 4.0, 42.41], [0.4, 4.53, 42.53], [-1.09, 5.6, 41.32], [-0.74, 2.93, 38.82], [-2.24, 4.0, 37.61], [0.4, 4.53, 37.73], [-1.09, 5.6, 36.52], [-0.79, 2.97, 33.7], [-2.23, 3.98, 32.38], [0.41, 4.54, 32.58], [-1.11, 5.63, 31.35], [-6.71, 7.21, 53.35], [0.75, 1.87, 52.13], [-5.57, 8.81, 52.26], [1.9, 3.47, 51.04], [-6.71, 7.2, 48.42], [0.75, 1.86, 47.21], [-5.57, 8.8, 47.33], [1.9, 3.46, 46.12], [-6.71, 7.2, 43.62], [0.75, 1.86, 42.41], [-5.57, 8.8, 42.53], [1.9, 3.46, 41.32], [-6.71, 7.2, 38.82], [0.75, 1.86, 37.61], [-5.57, 8.8, 37.73], [1.9, 3.46, 36.52], [-6.7, 7.19, 34.09], [0.79, 1.85, 32.7], [-5.6, 8.83, 33.08], [2.03, 3.37, 31.76]], "relaxed_positions_A": [[-5.52, 8.85, 7.13], [-3.67, 9.81, 8.14], [-5.88, 6.84, 8.17], [-1.09, 5.7, 7.52], [2.34, 5.48, 9.46], [-6.41, 9.32, 9.27], [-2.23, 6.4, 9.48], [0.11, 2.39, 9.53], [-1.07, 5.61, 11.46], [-5.56, 6.39, 11.39], [-3.24, 9.63, 11.44], [-5.5, 8.81, 11.47], [0.03, 2.41, 13.41], [-2.18, 6.41, 13.42], [2.3, 3.21, 13.42], [2.32, 5.6, 13.43], [-5.54, 8.81, 15.38], [-3.27, 9.62, 15.39], [-5.57, 6.41, 15.39], [-1.06, 5.62, 15.4], [2.33, 5.62, 17.36], [2.3, 3.21, 17.36], [-2.18, 6.41, 17.36], [0.02, 2.4, 17.37], [-1.07, 5.6, 19.33], [-5.57, 6.41, 19.33], [-3.27, 9.62, 19.33], [-5.54, 8.82, 19.34], [0.03, 2.41, 21.3], [-2.18, 6.41, 21.31], [2.3, 3.21, 21.31], [2.32, 5.6, 21.31], [-5.54, 8.81, 23.27], [-3.27, 9.62, 23.28], [-5.57, 6.41, 23.28], [-1.06, 5.62, 23.29], [2.4, 5.53, 25.18], [-6.56, 9.53, 25.37], [-2.24, 6.45, 25.2], [0.11, 2.36, 25.2], [-1.03, 5.6, 27.06], [-5.55, 6.34, 27.43], [-3.27, 9.6, 27.34], [-5.55, 8.79, 27.45], [-0.19, 2.58, 29.11], [4.26, 6.55, 29.09], [2.0, 3.55, 29.03], [1.98, 5.87, 29.26], [-3.34, 2.43, 7.13], [-1.49, 3.4, 8.14], [0.89, 6.84, 8.17], [-7.86, 5.7, 7.52], [-4.43, 5.48, 9.46], [0.36, 9.32, 9.27], [4.54, 6.4, 9.48], [-2.07, 8.8, 9.53], [-3.26, 12.02, 11.46], [1.21, 6.39, 11.39], [-1.06, 3.22, 11.44], [-3.32, 2.4, 11.47], [-2.15, 8.82, 13.41], [0.0, 0.0, 13.42], [0.11, 9.62, 13.42], [-4.45, 5.6, 13.43], [1.23, 8.81, 15.38], [-1.09, 3.21, 15.39], [1.2, 6.41, 15.39], [-7.83, 5.62, 15.4], [-4.44, 5.62, 17.36], [-4.48, 3.21, 17.36], [0.0, 0.0, 17.36], [-2.16, 8.81, 17.37], [-3.25, 12.01, 19.33], [1.2, 6.41, 19.33], [-1.09, 3.21, 19.33], [-3.35, 2.41, 19.34], [-2.15, 8.82, 21.3], [0.0, 0.0, 21.31], [-4.48, 3.21, 21.31], [-4.45, 5.6, 21.31], [1.23, 8.81, 23.27], [-1.09, 3.21, 23.28], [1.2, 6.41, 23.28], [-7.83, 5.62, 23.29], [-4.51, 5.68, 25.29], [-4.58, 3.29, 25.15], [-8.9, 6.37, 25.3], [-2.24, 8.85, 25.29], [-3.27, 12.02, 27.37], [1.25, 6.36, 27.08], [-1.12, 3.23, 27.04], [1.26, 8.76, 26.97], [-1.96, 8.7, 29.16], [-2.12, 6.29, 29.07], [-4.34, 3.19, 28.92], [-4.32, 5.48, 29.31], [-1.42, 8.28, 53.26], [-2.91, 9.35, 52.03], [-0.27, 9.89, 52.16], [-1.76, 10.95, 50.95], [-1.42, 8.27, 48.32], [-2.91, 9.34, 47.11], [-0.27, 9.88, 47.23], [-1.76, 10.95, 46.02], [-1.42, 8.27, 43.52], [-2.91, 9.34, 42.31], [-0.27, 9.88, 42.43], [-1.76, 10.95, 41.22], [-1.42, 8.27, 38.72], [-2.91, 9.34, 37.51], [-0.27, 9.88, 37.63], [-1.76, 10.95, 36.42], [-1.39, 8.25, 33.8], [-2.95, 9.36, 32.84], [-0.25, 9.86, 32.67], [-1.86, 11.03, 31.63], [1.56, 6.15, 53.26], [0.07, 7.22, 52.03], [2.71, 7.75, 52.16], [1.22, 8.82, 50.95], [1.56, 6.14, 48.32], [0.07, 7.2, 47.11], [2.71, 7.74, 47.23], [1.22, 8.81, 46.02], [1.56, 6.14, 43.52], [0.07, 7.2, 42.31], [2.71, 7.74, 42.43], [1.22, 8.81, 41.22], [1.56, 6.14, 38.72], [0.07, 7.2, 37.51], [2.71, 7.74, 37.63], [1.22, 8.81, 36.42], [1.54, 6.17, 33.72], [0.09, 7.22, 32.44], [2.72, 7.73, 32.56], [1.2, 8.81, 31.46], [-4.4, 10.42, 53.26], [3.06, 5.08, 52.03], [-3.26, 12.02, 52.16], [4.21, 6.68, 50.95], [-4.4, 10.41, 48.32], [3.06, 5.07, 47.11], [-3.26, 12.01, 47.23], [4.21, 6.67, 46.02], [-4.4, 10.41, 43.52], [3.06, 5.07, 42.31], [-3.26, 12.01, 42.43], [4.21, 6.67, 41.22], [-4.4, 10.41, 38.72], [3.06, 5.07, 37.51], [-3.26, 12.01, 37.63], [4.21, 6.67, 36.42], [-4.39, 10.41, 34.08], [3.1, 5.03, 32.69], [-3.31, 12.06, 33.14], [4.37, 6.56, 31.66], [-3.71, 5.08, 53.26], [-5.21, 6.15, 52.03], [-2.57, 6.68, 52.16], [-4.06, 7.75, 50.95], [-3.71, 5.07, 48.32], [-5.21, 6.14, 47.11], [-2.57, 6.67, 47.23], [-4.06, 7.74, 46.02], [-3.71, 5.07, 43.52], [-5.21, 6.14, 42.31], [-2.57, 6.67, 42.43], [-4.06, 7.74, 41.22], [-3.71, 5.07, 38.72], [-5.21, 6.14, 37.51], [-2.57, 6.67, 37.63], [-4.06, 7.74, 36.42], [-3.68, 5.05, 33.78], [-5.24, 6.17, 32.81], [-2.54, 6.65, 32.7], [-4.14, 7.79, 31.65], [-0.73, 2.94, 53.26], [-2.22, 4.01, 52.03], [0.42, 4.54, 52.16], [-1.07, 5.61, 50.95], [-0.73, 2.93, 48.32], [-2.22, 4.0, 47.11], [0.42, 4.53, 47.23], [-1.07, 5.6, 46.02], [-0.73, 2.93, 43.52], [-2.22, 4.0, 42.31], [0.42, 4.53, 42.43], [-1.07, 5.6, 41.22], [-0.73, 2.93, 38.72], [-2.22, 4.0, 37.51], [0.42, 4.53, 37.63], [-1.07, 5.6, 36.42], [-0.77, 2.96, 33.73], [-2.22, 3.97, 32.42], [0.43, 4.53, 32.62], [-1.09, 5.62, 31.36], [-6.7, 7.22, 53.26], [0.76, 1.87, 52.03], [-5.55, 8.82, 52.16], [1.91, 3.48, 50.95], [-6.7, 7.21, 48.32], [0.76, 1.86, 47.11], [-5.55, 8.81, 47.23], [1.91, 3.47, 46.02], [-6.7, 7.21, 43.52], [0.76, 1.86, 42.31], [-5.55, 8.81, 42.43], [1.91, 3.47, 41.22], [-6.7, 7.21, 38.72], [0.76, 1.86, 37.51], [-5.55, 8.81, 37.63], [1.91, 3.47, 36.42], [-6.7, 7.19, 34.09], [0.8, 1.86, 32.72], [-5.59, 8.83, 33.08], [2.03, 3.38, 31.76]], "largest_force_eV_per_A": 0.027}, "notes_on_the_results": {"warnings": ["r²SCAN all but closes SnO's gap, so its edges are less sure."]}, "run_times": ["structure search with the learned potential PET-MAD and D3 (216 atoms): 377 s on 16 vCPUs (AMD EPYC).", "r²SCAN+rVV10 potentials and edges of a bulk crystal in our DFT code, 2 runs (4 to 8 atoms): 7 s each on 16 vCPUs (AMD EPYC, Intel Xeon).", "HSE06 band edges of a bulk crystal in our DFT code, 2 runs (4 to 8 atoms): 8 to 10 s each on 16 vCPUs (AMD EPYC).", "r²SCAN+rVV10 relaxation of a slab in our DFT code, 3 runs (96 to 216 atoms): 84 to 1,256 s each on 16 vCPUs (AMD EPYC).", "r²SCAN+rVV10 single point of a slab in our DFT code, 3 runs (96 to 216 atoms): 85 to 905 s each on 16 vCPUs (AMD EPYC)."]}